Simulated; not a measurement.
{"material": "P4/nmm BiOF(001) on Cmc2₁ Gd₃GaO₆(110)", "family": "junctions of semiconductors and insulators", "design": {"substrate": "Gd3GaO6", "film": "BiOF", "fit": 1}, "method": "One abrupt interface between two stoichiometric slabs in vacuum, at 0 K, with the film strained to the substrate. Indices are on the axes of each space group's standard setting. Each crystal was relaxed beforehand in r²SCAN+rVV10 in VASP. The learned potential PET-MAD ranked its faces and endings, and with D3 chose the arrangement, and but for magnetic metals and some other magnets set the film's thinning and inner displacements and each slab's far face, which DFT holds as they are. r²SCAN+rVV10 in our DFT code (PAW, 480 eV, dipole correction) relaxed up to 6 Å on each side of the interface, and the same atoms of each slab alone, for up to three pairs of endings. The values are those of the pair with the highest work of separation less the cost of its two cuts, which is the potential's less what the bare slabs gain in DFT. Band edges are those of the unstrained bulk crystals in HSE06, plus any spin–orbit shift, lined up by the atoms' potentials in each slab's middle, and followed to the interface along any field there. The spin–orbit shifts of BiOF are HSE06's own, on that build. They're how far the whole zone's edges move, against the mean potential, when the coupling is turned on. The spin–orbit shifts of Gd₃GaO₆ are from r²SCAN in VASP.", "check_against_measurements": {"summary": "The valence offsets were compared with published measurements on 103 pairs, whatever face was measured, and the conduction offsets on 40, many of them derived from measured gaps. They were 0.91 and 0.93 eV off (root mean square). Half of the valence offsets were within 0.38 eV, but 19 missed by over 1 eV, and the worst by 3.9 eV. Sorted afterwards, those with a face that is said to be made neutral by a partly filled plane, or with a warning of a field, did no better than predicting no change, and those with a gap of over 6 eV were about 1.2 eV off. The work and the dipole are unchecked. About a fifth of the library was added after this comparison: most of its magnets, ordered alloys and semimetals, every crystal of over 24 atoms, and those with Pr, Nd or a noble gas.", "properties": {"valence offset": {"bar": "missed, with a mean error in a change of 0.92 eV, against a bar of 0.35 and 1.76 for predicting no change", "least_change_taken_as_resolved": "0.95 eV"}, "conduction offset": {"bar": "missed, with a mean error in a change of 0.70 eV, against a bar of 0.35 and 1.42 for predicting no change", "least_change_taken_as_resolved": "0.95 eV"}}}, "known_limit": "Where our DFT code holds a lanthanide's 4f shell in the core, it uses pslibrary's PAW files with an added f projector. That projector was set by agreement with VASP, so a repeat in VASP isn't wholly independent.", "warnings": ["The 4f electrons of Gd are held in the core, as for a trivalent atom, by pslibrary's PAW files with an added f projector that was set by agreement with VASP.", "Nothing tests how far the two crystals would react in time, or whether this interface could be grown. Other faces, endings or oxygen contents can give very different values."], "caution": "Some of these results are doubtful; see the notes after them.", "substrate": {"formula": "Gd3GaO6", "space_group": "Cmc2_1", "lattice_lengths_A": [8.907, 11.164, 5.448], "face": "(110)", "cells_in_the_ending": 1, "outer_planes_before_relaxing": "O, GdO at 0.4 Å, GaO at 1.2 Å, GdO at 1.9 Å", "on_the_relaxed_bare_face": "each element's outermost atom lies at a depth of 0.0 Å for O, 0.2 Å for Gd and 0.7 Å for Ga", "hse06_gap_eV": 5.33, "r2scan_rvv10_gap_without_spin_orbit_coupling_eV": 4.24, "spin_orbit_coupling_included": true, "bare_ionisation_energy_eV": 6.17, "bare_electron_affinity_eV": 0.85}, "film": {"formula": "BiOF", "space_group": "P4/nmm", "lattice_lengths_A": [3.729, 3.729, 6.179], "face": "(001)", "cells_in_the_ending": 1, "outer_planes_before_relaxing": "F, Bi at 0.8 Å, O₂ at 2.1 Å", "on_the_relaxed_bare_face": "each element's outermost atom lies at a depth of 0.0 Å for F, 0.8 Å for Bi and 2.1 Å for O", "note": "The lattice lengths are the unstrained crystal's, and the bare levels the strained film's.", "hse06_gap_eV": 4.09, "r2scan_rvv10_gap_without_spin_orbit_coupling_eV": 3.78, "spin_orbit_coupling_included": true, "bare_ionisation_energy_eV": 7.52, "bare_electron_affinity_eV": 3.43}, "fit": "6 cells of BiOF(001) on 2 of Gd₃GaO₆(110), with [100] along [1-10], in 77.8 Å² and 228 atoms; the film is strained by −2.6% and −4.2% in the plane and +3.9% along its normal", "values": {"valence_offset_eV": -1.09, "conduction_offset_eV": -2.33, "work_of_separation_J_per_m2": 0.75, "shortest_distance_across_A": 2.29, "interface_dipole_eV": 0.26, "alignment": "staggered (type II), with the lower conduction edge in BiOF and the higher valence edge in Gd₃GaO₆"}, "standard_errors": {}, "definitions": {"valence_offset_eV": "The film's valence edge less the substrate's.", "conduction_offset_eV": "The film's conduction edge less the substrate's.", "work_of_separation_J_per_m2": "The energy to part the interface into two relaxed slabs, with the film still strained.", "shortest_distance_across_A": "The shortest distance between an atom of the substrate and one of the film.", "interface_dipole_eV": "How far joining raises the film's levels against the substrate's, from where a common vacuum level puts them."}, "search": ["the learned potential PET-MAD, with D3's dispersion, relaxed 32 placings, and has a work of separation of 0.85 J/m² for this one", "Gd₃GaO₆ ends, before relaxing and in one cell of its face, in O, GdO at 0.4 Å, GaO at 1.2 Å, GdO at 1.9 Å", "BiOF ends, before relaxing and in one cell of its face, in F, Bi at 0.8 Å, O₂ at 2.1 Å", "the potential has no spin, and was given Y in place of Gd"], "other_endings": [], "bonding": "shortest distance across 2.29 Å (F–Gd, the film's atom first); contacts within 1.17 times their covalent radii and 0.7 Å of both atoms' shortest: F–Gd 3.9 per nm² at 2.29–2.56 Å", "structure": {"cell_A": [[0.0, 7.141, 0.0], [-10.897, 0.0, 0.0], [0.0, 0.0, 53.76]], "symbols": "O Gd O Ga O Gd O O Gd O O Gd O O Gd O Ga O Gd O O Gd O Ga O Gd O O Gd O O Gd O O Gd O Ga O Gd O O Gd O Ga O Gd O O Gd O O Gd O O Gd O Ga O Gd O O Gd O Ga O Gd O O Gd O O Gd O O Gd O Ga O Gd O O Gd O Ga O Gd O O Gd O O Gd O O Gd O Ga O Gd O O Gd O Ga O Gd O O Gd O O Gd O O Gd O Ga O Gd O F Bi O O Bi F F Bi O O Bi F F Bi O O Bi F F Bi O O Bi F F Bi O O Bi F F Bi O O Bi F F Bi O O Bi F F Bi O O Bi F F Bi O O Bi F F Bi O O Bi F F Bi O O Bi F F Bi O O Bi F F Bi O O Bi F F Bi O O Bi F F Bi O O Bi F F Bi O O Bi F F Bi O O Bi F F Bi O O Bi F", "substrate_atoms": 120, "positions_from_the_learned_potential_A": [[-4.27, 6.86, 7.46], [-4.99, 4.82, 7.73], [-4.14, 2.86, 7.71], [-4.96, 1.28, 8.19], [-1.3, 1.4, 8.51], [-2.5, 6.75, 9.08], [-1.24, 4.8, 8.98], [-3.89, 5.0, 9.54], [-2.68, 3.04, 9.61], [-3.98, 1.11, 9.86], [-1.29, 6.88, 10.96], [-10.89, 4.86, 11.14], [-1.23, 2.96, 11.35], [-3.96, 3.22, 11.63], [-5.19, 1.37, 11.75], [-4.14, 6.47, 12.36], [-2.31, 6.65, 12.49], [-1.35, 5.17, 13.1], [-2.48, 3.18, 13.22], [-1.56, 0.85, 13.56], [-4.28, 1.53, 14.1], [-5.2, 6.34, 14.44], [-4.08, 4.36, 14.56], [-5.04, 2.87, 15.17], [-1.41, 3.08, 15.34], [-2.48, 1.04, 15.91], [-1.24, 6.31, 16.09], [-3.96, 6.58, 16.31], [-2.73, 4.66, 16.6], [-4.08, 2.61, 16.76], [-1.35, 1.36, 17.87], [-0.01, 6.45, 18.03], [-1.24, 4.53, 18.32], [-3.96, 4.8, 18.54], [-5.2, 2.93, 18.72], [-4.13, 0.89, 19.29], [-2.31, 1.1, 19.46], [-1.35, 6.75, 20.07], [-2.48, 4.77, 20.19], [-1.56, 2.44, 20.53], [-4.28, 3.12, 21.07], [-5.2, 0.79, 21.41], [-4.08, 5.94, 21.53], [-5.05, 4.46, 22.11], [-1.42, 4.64, 22.26], [-2.48, 2.61, 22.91], [-1.24, 0.76, 22.99], [-3.96, 1.01, 23.29], [-2.73, 6.26, 23.48], [-4.05, 4.24, 23.66], [-1.31, 2.86, 24.82], [-10.85, 0.92, 24.99], [-1.17, 6.1, 25.05], [-3.97, 6.32, 25.63], [-5.25, 4.38, 25.54], [-4.02, 2.63, 26.23], [-2.21, 2.69, 26.53], [-1.37, 1.1, 26.98], [-2.27, 6.29, 26.88], [-1.42, 4.26, 27.23], [-9.72, 6.86, 7.46], [-10.44, 4.82, 7.73], [-9.59, 2.86, 7.71], [-10.41, 1.28, 8.19], [-6.75, 1.4, 8.51], [-7.95, 6.75, 9.08], [-6.68, 4.8, 8.98], [-9.34, 5.0, 9.54], [-8.13, 3.04, 9.61], [-9.43, 1.11, 9.86], [-6.74, 6.88, 10.96], [-5.44, 4.86, 11.14], [-6.68, 2.96, 11.35], [-9.41, 3.22, 11.63], [-10.64, 1.37, 11.75], [-9.59, 6.47, 12.36], [-7.76, 6.65, 12.49], [-6.8, 5.17, 13.1], [-7.93, 3.18, 13.22], [-7.0, 0.85, 13.56], [-9.73, 1.53, 14.1], [-10.65, 6.34, 14.44], [-9.52, 4.36, 14.56], [-10.48, 2.87, 15.17], [-6.85, 3.08, 15.34], [-7.93, 1.04, 15.91], [-6.69, 6.31, 16.09], [-9.41, 6.58, 16.31], [-8.18, 4.66, 16.6], [-9.52, 2.61, 16.76], [-6.8, 1.36, 17.87], [-5.46, 6.45, 18.03], [-6.69, 4.53, 18.32], [-9.41, 4.8, 18.54], [-10.65, 2.93, 18.72], [-9.58, 0.89, 19.29], [-7.76, 1.1, 19.46], [-6.8, 6.75, 20.07], [-7.93, 4.77, 20.19], [-7.0, 2.44, 20.53], [-9.73, 3.12, 21.07], [-10.65, 0.79, 21.41], [-9.52, 5.94, 21.53], [-10.5, 4.47, 22.09], [-6.87, 4.64, 22.26], [-7.92, 2.6, 22.88], [-6.68, 0.75, 23.0], [-9.4, 1.01, 23.25], [-8.17, 6.25, 23.5], [-9.48, 4.22, 23.62], [-6.71, 2.86, 24.76], [-5.43, 0.91, 25.03], [-6.62, 6.11, 25.11], [-9.4, 6.32, 25.55], [-10.66, 4.39, 25.5], [-9.51, 2.54, 26.03], [-7.74, 2.68, 26.38], [-6.92, 1.13, 26.91], [-7.79, 6.3, 26.96], [-7.11, 4.22, 27.18], [-7.95, 4.46, 46.3], [-6.16, 2.67, 45.49], [-7.97, 2.67, 44.16], [-6.15, 4.46, 44.14], [-7.97, 4.46, 42.81], [-6.14, 2.67, 41.93], [-7.96, 4.46, 39.94], [-6.14, 2.68, 39.08], [-7.96, 2.68, 37.74], [-6.14, 4.47, 37.72], [-7.96, 4.46, 36.39], [-6.14, 2.68, 35.52], [-7.96, 4.43, 33.53], [-6.16, 2.68, 32.74], [-7.96, 2.67, 31.41], [-6.14, 4.46, 31.35], [-7.92, 4.4, 29.96], [-6.1, 2.66, 29.37], [-4.32, 4.46, 46.3], [-2.53, 2.67, 45.49], [-4.33, 2.67, 44.16], [-2.52, 4.46, 44.14], [-4.33, 4.46, 42.81], [-2.51, 2.67, 41.93], [-4.33, 4.46, 39.94], [-2.51, 2.68, 39.08], [-4.32, 2.68, 37.74], [-2.51, 4.47, 37.72], [-4.33, 4.46, 36.39], [-2.51, 2.68, 35.52], [-4.3, 4.43, 33.51], [-2.52, 2.68, 32.67], [-4.34, 2.68, 31.36], [-2.52, 4.45, 31.26], [-4.37, 4.42, 30.02], [-2.59, 2.62, 29.21], [-0.68, 4.46, 46.3], [-9.79, 2.67, 45.49], [-0.7, 2.67, 44.16], [-9.78, 4.46, 44.14], [-0.7, 4.46, 42.81], [-9.77, 2.67, 41.93], [-0.69, 4.46, 39.94], [-9.77, 2.68, 39.08], [-0.69, 2.68, 37.74], [-9.77, 4.47, 37.72], [-0.69, 4.46, 36.39], [-9.77, 2.68, 35.52], [-0.72, 4.44, 33.48], [-9.8, 2.69, 32.66], [-0.71, 2.67, 31.29], [-9.79, 4.46, 31.29], [-0.7, 4.39, 29.9], [-9.81, 2.73, 29.2], [-7.95, 0.89, 46.3], [-6.16, 6.24, 45.49], [-7.97, 6.24, 44.16], [-6.15, 0.89, 44.14], [-7.97, 0.89, 42.81], [-6.14, 6.24, 41.93], [-7.96, 0.89, 39.94], [-6.14, 6.25, 39.08], [-7.96, 6.25, 37.74], [-6.14, 0.9, 37.72], [-7.96, 0.89, 36.39], [-6.14, 6.25, 35.52], [-7.95, 0.92, 33.53], [-6.16, 6.25, 32.68], [-7.96, 6.25, 31.32], [-6.14, 0.89, 31.36], [-7.93, 0.94, 30.03], [-6.38, 6.26, 29.02], [-4.32, 0.89, 46.3], [-2.53, 6.24, 45.49], [-4.33, 6.24, 44.16], [-2.52, 0.89, 44.14], [-4.33, 0.89, 42.81], [-2.51, 6.24, 41.93], [-4.33, 0.89, 39.94], [-2.51, 6.25, 39.08], [-4.32, 6.25, 37.74], [-2.51, 0.9, 37.72], [-4.33, 0.89, 36.39], [-2.51, 6.25, 35.52], [-4.3, 0.91, 33.51], [-2.5, 6.25, 32.6], [-4.36, 6.25, 31.31], [-2.53, 0.89, 31.27], [-4.38, 0.95, 29.99], [-2.62, 6.29, 29.11], [-0.68, 0.89, 46.3], [-9.79, 6.24, 45.49], [-0.7, 6.24, 44.16], [-9.78, 0.89, 44.14], [-0.7, 0.89, 42.81], [-9.77, 6.24, 41.93], [-0.69, 0.89, 39.94], [-9.77, 6.25, 39.08], [-0.69, 6.25, 37.74], [-9.77, 0.9, 37.72], [-0.69, 0.89, 36.39], [-9.77, 6.25, 35.52], [-0.74, 0.91, 33.47], [-9.8, 6.24, 32.61], [-0.7, 6.25, 31.25], [-9.79, 0.89, 31.28], [-0.72, 0.95, 29.94], [-9.35, 6.2, 28.73]], "relaxed_positions_A": [[-4.27, 6.86, 7.46], [-4.99, 4.82, 7.73], [-4.14, 2.86, 7.71], [-4.96, 1.28, 8.19], [-1.3, 1.4, 8.51], [-2.5, 6.75, 9.08], [-1.24, 4.8, 8.98], [-3.89, 5.0, 9.54], [-2.68, 3.04, 9.61], [-3.98, 1.11, 9.86], [-1.29, 6.88, 10.96], [-10.89, 4.86, 11.14], [-1.23, 2.96, 11.35], [-3.96, 3.22, 11.63], [-5.19, 1.37, 11.75], [-4.14, 6.47, 12.36], [-2.31, 6.65, 12.49], [-1.35, 5.17, 13.1], [-2.48, 3.18, 13.22], [-1.56, 0.85, 13.56], [-4.28, 1.53, 14.1], [-5.2, 6.34, 14.44], [-4.08, 4.36, 14.56], [-5.04, 2.87, 15.17], [-1.41, 3.08, 15.34], [-2.48, 1.04, 15.91], [-1.24, 6.31, 16.09], [-3.96, 6.58, 16.31], [-2.73, 4.66, 16.6], [-4.08, 2.61, 16.76], [-1.35, 1.36, 17.87], [-0.01, 6.45, 18.03], [-1.24, 4.53, 18.32], [-3.96, 4.8, 18.54], [-5.2, 2.93, 18.72], [-4.13, 0.89, 19.29], [-2.31, 1.1, 19.46], [-1.35, 6.75, 20.07], [-2.48, 4.77, 20.19], [-1.56, 2.44, 20.53], [-4.28, 3.12, 21.07], [-5.2, 0.79, 21.41], [-4.08, 5.94, 21.53], [-5.04, 4.46, 22.11], [-1.41, 4.66, 22.31], [-2.47, 2.62, 22.93], [-1.24, 0.77, 23.05], [-3.97, 1.01, 23.32], [-2.74, 6.25, 23.53], [-4.09, 4.22, 23.7], [-1.34, 2.87, 24.9], [-10.86, 0.92, 25.04], [-1.18, 6.11, 25.15], [-3.97, 6.33, 25.66], [-5.26, 4.39, 25.62], [-4.01, 2.63, 26.34], [-2.21, 2.7, 26.62], [-1.36, 1.12, 27.11], [-2.3, 6.31, 26.98], [-1.42, 4.26, 27.35], [-9.72, 6.86, 7.46], [-10.44, 4.82, 7.73], [-9.59, 2.86, 7.71], [-10.41, 1.28, 8.19], [-6.75, 1.4, 8.51], [-7.95, 6.75, 9.08], [-6.68, 4.8, 8.98], [-9.34, 5.0, 9.54], [-8.13, 3.04, 9.61], [-9.43, 1.11, 9.86], [-6.74, 6.88, 10.96], [-5.44, 4.86, 11.14], [-6.68, 2.96, 11.35], [-9.41, 3.22, 11.63], [-10.64, 1.37, 11.75], [-9.59, 6.47, 12.36], [-7.76, 6.65, 12.49], [-6.8, 5.17, 13.1], [-7.93, 3.18, 13.22], [-7.0, 0.85, 13.56], [-9.73, 1.53, 14.1], [-10.65, 6.34, 14.44], [-9.52, 4.36, 14.56], [-10.48, 2.87, 15.17], [-6.85, 3.08, 15.34], [-7.93, 1.04, 15.91], [-6.69, 6.31, 16.09], [-9.41, 6.58, 16.31], [-8.18, 4.66, 16.6], [-9.52, 2.61, 16.76], [-6.8, 1.36, 17.87], [-5.46, 6.45, 18.03], [-6.69, 4.53, 18.32], [-9.41, 4.8, 18.54], [-10.65, 2.93, 18.72], [-9.58, 0.89, 19.29], [-7.76, 1.1, 19.46], [-6.8, 6.75, 20.07], [-7.93, 4.77, 20.19], [-7.0, 2.44, 20.53], [-9.73, 3.12, 21.07], [-10.65, 0.79, 21.41], [-9.52, 5.94, 21.53], [-10.49, 4.46, 22.1], [-6.85, 4.66, 22.3], [-7.92, 2.61, 22.89], [-6.67, 0.75, 23.06], [-9.41, 1.0, 23.28], [-8.17, 6.24, 23.55], [-9.51, 4.2, 23.66], [-6.76, 2.89, 24.83], [-5.44, 0.93, 25.08], [-6.64, 6.14, 25.21], [-9.41, 6.32, 25.6], [-10.65, 4.38, 25.59], [-9.51, 2.5, 26.13], [-7.74, 2.69, 26.48], [-6.88, 1.17, 27.04], [-7.82, 6.35, 27.06], [-7.15, 4.24, 27.3], [-7.96, 4.46, 46.36], [-6.17, 2.67, 45.55], [-7.98, 2.67, 44.21], [-6.16, 4.46, 44.19], [-7.98, 4.46, 42.87], [-6.15, 2.67, 41.99], [-7.97, 4.47, 40.0], [-6.15, 2.68, 39.14], [-7.97, 2.68, 37.8], [-6.15, 4.47, 37.78], [-7.97, 4.47, 36.44], [-6.15, 2.68, 35.58], [-7.95, 4.43, 33.61], [-6.15, 2.68, 32.81], [-7.96, 2.67, 31.48], [-6.14, 4.47, 31.43], [-7.92, 4.4, 30.04], [-6.1, 2.67, 29.46], [-4.33, 4.46, 46.36], [-2.54, 2.67, 45.55], [-4.34, 2.67, 44.21], [-2.53, 4.46, 44.19], [-4.35, 4.46, 42.87], [-2.52, 2.67, 41.99], [-4.34, 4.47, 40.0], [-2.52, 2.68, 39.14], [-4.34, 2.68, 37.8], [-2.52, 4.47, 37.78], [-4.34, 4.47, 36.44], [-2.52, 2.68, 35.58], [-4.31, 4.44, 33.6], [-2.51, 2.68, 32.74], [-4.34, 2.68, 31.44], [-2.52, 4.46, 31.34], [-4.37, 4.43, 30.11], [-2.59, 2.63, 29.31], [-0.7, 4.46, 46.36], [-9.8, 2.67, 45.55], [-0.71, 2.67, 44.21], [-9.79, 4.46, 44.19], [-0.71, 4.46, 42.87], [-9.79, 2.67, 41.99], [-0.7, 4.47, 40.0], [-9.78, 2.68, 39.14], [-0.7, 2.68, 37.8], [-9.79, 4.47, 37.78], [-0.71, 4.47, 36.44], [-9.78, 2.68, 35.58], [-0.73, 4.44, 33.57], [-9.79, 2.69, 32.73], [-0.71, 2.68, 31.37], [-9.78, 4.47, 31.38], [-0.7, 4.4, 29.98], [-9.79, 2.74, 29.3], [-7.96, 0.89, 46.36], [-6.17, 6.24, 45.55], [-7.98, 6.24, 44.21], [-6.16, 0.89, 44.19], [-7.98, 0.89, 42.87], [-6.15, 6.24, 41.99], [-7.97, 0.89, 40.0], [-6.15, 6.25, 39.14], [-7.97, 6.25, 37.8], [-6.15, 0.9, 37.78], [-7.97, 0.9, 36.44], [-6.15, 6.25, 35.58], [-7.94, 0.93, 33.62], [-6.16, 6.25, 32.75], [-7.96, 6.26, 31.41], [-6.14, 0.89, 31.43], [-7.93, 0.94, 30.12], [-6.34, 6.27, 29.14], [-4.33, 0.89, 46.36], [-2.54, 6.24, 45.55], [-4.34, 6.24, 44.21], [-2.53, 0.89, 44.19], [-4.35, 0.89, 42.87], [-2.52, 6.24, 41.99], [-4.34, 0.89, 40.0], [-2.52, 6.25, 39.14], [-4.34, 6.25, 37.8], [-2.52, 0.9, 37.78], [-4.34, 0.9, 36.44], [-2.52, 6.25, 35.58], [-4.31, 0.92, 33.6], [-2.5, 6.25, 32.68], [-4.36, 6.25, 31.39], [-2.53, 0.9, 31.35], [-4.38, 0.95, 30.07], [-2.59, 6.29, 29.25], [-0.7, 0.89, 46.36], [-9.8, 6.24, 45.55], [-0.71, 6.24, 44.21], [-9.79, 0.89, 44.19], [-0.71, 0.89, 42.87], [-9.79, 6.24, 41.99], [-0.7, 0.89, 40.0], [-9.78, 6.25, 39.14], [-0.7, 6.25, 37.8], [-9.79, 0.9, 37.78], [-0.71, 0.9, 36.44], [-9.78, 6.25, 35.58], [-0.75, 0.92, 33.57], [-9.8, 6.24, 32.68], [-0.69, 6.26, 31.34], [-9.79, 0.9, 31.36], [-0.71, 0.95, 30.01], [-9.45, 6.18, 28.86]], "largest_force_eV_per_A": 0.035}, "notes_on_the_results": {"warnings": ["In the slab of BiOF, the elements' potentials have shifted from the bulk's by amounts that differ by 0.36 eV, and their mean places its edges.", "The comparison with measurements had no search of the whole zone, and took every spin–orbit shift from r²SCAN, so it doesn't test how the edges of BiOF are found here."]}, "run_times": ["structure search with the learned potential PET-MAD and D3 (228 atoms): 539 s on 16 vCPUs (AMD EPYC).", "r²SCAN+rVV10 potentials and edges of a bulk crystal in our DFT code (20 atoms): 8 s on 16 vCPUs (AMD EPYC).", "HSE06 band edges of a bulk crystal in our DFT code (20 atoms): 67 s on 60 vCPUs (AMD EPYC).", "r²SCAN+rVV10 potentials and edges of a bulk crystal in our DFT code (6 atoms): 4 s on 16 vCPUs (AMD EPYC).", "HSE06 band edges of a bulk crystal in our DFT code (6 atoms): 6 s on 16 vCPUs (AMD EPYC).", "r²SCAN+rVV10 relaxation of a slab in our DFT code, 4 runs (120 to 228 atoms): 694 to 4,765 s each on 16 vCPUs (Intel Xeon).", "r²SCAN+rVV10 single point of a slab in our DFT code, 2 runs (120 to 228 atoms): 388 to 1,734 s each on 16 vCPUs (Intel Xeon).", "r²SCAN+rVV10 relaxation of a slab in our DFT code (108 atoms): 214 s on 16 vCPUs (Intel Xeon).", "r²SCAN+rVV10 single point of a slab in our DFT code (108 atoms): 76 s on 16 vCPUs (Intel Xeon).", "HSE06 band edges of Gd₃GaO₆, at listed points and over the zone, in our DFT code (20 atoms): 16 s on 16 vCPUs (AMD EPYC).", "HSE06 band edges of BiOF, at listed points and over the zone, in our DFT code (6 atoms): 12 s on 16 vCPUs (AMD EPYC).", "HSE06 band edges of BiOF over the zone, without and with spin–orbit coupling, each started from r²SCAN, in our DFT code (6 atoms): 38 s on 16 vCPUs (Intel Xeon)."]}